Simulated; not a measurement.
{"formula": "LaNiGeSi", "space_group": "Cmcm", "property": "plasma frequency and Fermi velocity", "method": {"name": "r²SCAN", "program": "The DFT code and BoltzTraP2 26.3.1", "known_error": "In our tests on 28 metals, its plasma frequencies missed the measured ones by 13% in the median and were mostly too high, most of all in the magnets Fe and FeSn, at 1.7 and 2.6 times the measured."}, "notes": ["BoltzTraP2 interpolated the bands from 246 irreducible k-points. The sums over the Fermi surface are at 300 K, without spin–orbit coupling. The plasma frequency is Drude's, unscreened. All electrons are taken to have one mean free path λ, which isn't calculated. Correlations that make electrons heavier are left out."], "structure": {"cell": {"a": 4.23, "b": 16.888, "c": 4.16}, "sites": [["La", "4c", 0, 0.1098, 0.25], ["Ni", "4c", 0, 0.3137, 0.25], ["Ge", "4c", 0, 0.4561, 0.25], ["Si", "4c", 0, 0.7498, 0.25]], "relaxed_in": "r²SCAN", "starting_structure": "a guess, made by putting other elements into another crystal's structure, and relaxing or resizing it with learned potentials"}, "values": {"plasma_frequency_eV": 4.22, "rms_fermi_velocity_1e5_m_per_s": 5.64, "resistivity_times_mean_free_path_1e-16_ohm_m2": 16.6, "lowest_plasma_frequency_eV": 3.4, "highest_plasma_frequency_eV": 4.63, "resistivity_times_mean_free_path_along_best_axis_1e-16_ohm_m2": 14.2, "resistivity_times_mean_free_path_along_worst_axis_1e-16_ohm_m2": 23.4}, "ground_state": {"method": "r²SCAN", "program": "dft", "energy_above_hull_meV_per_atom": 0, "magnetic_order": "none"}, "notes_on_the_results": {"notes": ["The plasma frequency is 4.63 eV along c, 4.51 along a and 3.40 along b, with a root mean square of 4.22. On their own k-mesh, these sums have 0.40 states per eV and atom at the Fermi level.", "The resistivity times λ is 14.2 × 10⁻¹⁶ Ω m² along c, 14.8 along a and 23.4 along b, with a harmonic mean of 16.6."]}, "run_times": {"this_property": ["r²SCAN single point with band energies (8 atoms, 320 k-points, bands at 102 k-points): 27 s on 4 vCPUs (AMD EPYC).", "r²SCAN single point with band energies, 2 runs (8 atoms, 320 k-points): 12 s (bands at 246 k-points) and 13 s (bands at 320 k-points) on 16 vCPUs (AMD EPYC).", "BoltzTraP2, band interpolation and Boltzmann transport, 2 runs (8 atoms, 4 bands): 4 s (102 irreducible k-points) and 4 s (246 irreducible k-points) on 4 vCPUs (AMD EPYC).", "Together these used 9.0 vCPU-minutes."]}}